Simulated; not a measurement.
{"property": "segregation of a dopant, solute or vacancy to a planar fault", "host": "GaN", "host_structure": "zinc-blende", "fault": "intrinsic stacking fault on (1 1 1)", "guest": "B on a site of Ga, neutral", "series": ["Guests on sites of Ga at the intrinsic stacking fault on (1 1 1) in zinc-blende GaN"], "definition": "A segregation energy is that of the cell with the guest at a site, less that with it at the reference, 10.1 Å from the fault's middle. A negative one means that the fault binds the guest. The record is for this charge alone, which needn't be the stable one.", "method": "r²SCAN, with plane waves and PAW, in a fixed periodic cell of 192 sites, in which the faults lie 21 Å apart and the guest 11.0 Å from its images. The learned potential PET-MAD, which knows no charge, relaxed 24 starts, with the guest or its neighbours pushed off each site. r²SCAN relaxed every atom, from each ideal site, shaken and without symmetry. The plane waves faded out smoothly about a cutoff of 510 eV, with Gaussian smearing of 0.01 eV, and energies are taken to zero width. The k-mesh was 2×2×1, shifted off Γ. The DFT code's search for lower electronic states ran on each final structure, and included magnetic ones. HSE06 and PBEsol repeated the main sites as single points on r²SCAN's structures, at 480 and 480 eV. The structures were scaled by 1.000 for PBEsol, which brings the pure host to that functional's own volume. There is no spin–orbit coupling, and no vibration or temperature. Neighbours are listed out to 2.38 Å, or to 1.22 times the nearest one's distance if that is more.", "known_errors": "No segregation energy has been checked against a measurement. Wider or longer cells moved ten guests' energies by 0.003 eV (3%) on average, and at most by 0.019. A search with about three times the starts, and harder shakes, changed one of 32 cases drawn at random by over 0.01 eV: an interstitial H, by 0.08. None of those guests had a lone pair.", "segregation_energy_on_the_site_nearest_the_fault's_middle_eV": {"r2SCAN": 0.009, "HSE06": -0.001, "PBEsol": 0.012}, "agreement": "A method is within 0.01 of zero, so the sign is unsure. They span 0.013, or 177% of their mean size.", "lowest_site_near_the_fault": {"height_ang": 2.92, "segregation_energy_eV": {"r2SCAN": -0.003, "HSE06": -0.007, "PBEsol": -0.004}}, "sites": [{"height_ang": 0.32, "segregation_energy_eV": {"r2SCAN": 0.009, "HSE06": -0.001, "PBEsol": 0.012}, "r2SCAN": {"without_the_guest": {"stacking": "hexagonal", "neighbours_ang": "4 N at 1.947", "bader_charge_e": 1.67}, "neighbours_ang": "4 N at 1.667", "move_off_the_site_ang": 0.0, "bader_charge_e": 2.19, "gap_on_a_mesh_that_misses_the_band_edges_eV": 3.0}}, {"height_ang": -2.27, "segregation_energy_eV": {"r2SCAN": 0.018, "HSE06": 0.011, "PBEsol": 0.022}, "r2SCAN": {"without_the_guest": {"stacking": "hexagonal", "neighbours_ang": "4 N at 1.948", "bader_charge_e": 1.66}, "neighbours_ang": "4 N at 1.669", "move_off_the_site_ang": 0.01, "bader_charge_e": 2.18, "gap_on_a_mesh_that_misses_the_band_edges_eV": 3.0}}, {"height_ang": 2.92, "segregation_energy_eV": {"r2SCAN": -0.003, "HSE06": -0.007, "PBEsol": -0.004}, "r2SCAN": {"without_the_guest": {"stacking": "cubic", "neighbours_ang": "4 N at 1.947", "bader_charge_e": 1.66}, "neighbours_ang": "1 N at 1.662, 3 N at 1.668", "move_off_the_site_ang": 0.0, "bader_charge_e": 2.19, "gap_on_a_mesh_that_misses_the_band_edges_eV": 3.02}}, {"height_ang": -4.87, "segregation_energy_eV": {"r2SCAN": 0.006}, "r2SCAN": {"without_the_guest": {"stacking": "cubic", "neighbours_ang": "4 N at 1.948", "bader_charge_e": 1.66}, "neighbours_ang": "1 N at 1.664, 3 N at 1.669", "move_off_the_site_ang": 0.01, "bader_charge_e": 2.19, "gap_on_a_mesh_that_misses_the_band_edges_eV": 3.0}}, {"height_ang": 8.11, "segregation_energy_eV": {"r2SCAN": 0.0}, "r2SCAN": {"without_the_guest": {"stacking": "cubic", "neighbours_ang": "4 N at 1.948", "bader_charge_e": 1.66}, "neighbours_ang": "1 N at 1.662, 3 N at 1.669", "move_off_the_site_ang": 0.0, "bader_charge_e": 2.19, "gap_on_a_mesh_that_misses_the_band_edges_eV": 3.04}}, {"height_ang": -10.06, "role": "the reference", "stands_at_eV": 0.0, "r2SCAN": {"without_the_guest": {"stacking": "cubic", "neighbours_ang": "4 N at 1.948", "bader_charge_e": 1.66}, "neighbours_ang": "1 N at 1.662, 3 N at 1.669", "move_off_the_site_ang": 0.0, "bader_charge_e": 2.19, "gap_on_a_mesh_that_misses_the_band_edges_eV": 3.03}}], "change_in_the_fault's_energy_for_each_percent_of_those_sites_mJ_per_m2": {"about": "It's an estimate for dilute guests spread at random, with no segregation. One part sums the energies on the 4 atomic planes of Ga nearest the fault, and is uncertain by about 0.4, from the reference alone. The other is from the fault's own stress, as each per cent changes the lattice by −0.194%, taken as alike along all axes.", "r2SCAN": 1.0, "its_parts": {"from_the_sites": 0.6, "from_the_lattice": 0.4}}, "relaxation_volume_at_the_reference_from_the_cell's_pressure_r2SCAN_ang3": -13.3, "clean_fault_r2SCAN": {"energy_mJ_per_m2": -52.3, "expansion_along_the_normal_ang": -0.007, "volume_for_each_site_ang3": 11.38}, "perfect_crystal_r2SCAN": {"space_group": "F-43m (216)", "unstrained_cell_to_which_the_indices_refer": {"a_ang": 4.499, "b_ang": 4.499, "c_ang": 4.499, "alpha": 90.0, "beta": 90.0, "gamma": 90.0}, "bulk_modulus_at_fixed_shape_and_sites_GPa": 196, "unstrained_gap_eV": 2.18}, "structures_r2SCAN": {"about": "The atoms are those nearest the guest, in Å from it, with z along the fault's normal.", "cell_ang": [[9.543, -5.51, 0.0], [0.0, 11.019, 0.0], [0.0, 0.0, 20.771]], "at_a_height_of_0.32_ang": ["B 0.000 0.000 0.000", "N 0.000 0.000 1.666", "N -1.362 -0.786 -0.557", "N 0.000 1.573 -0.557", "N 1.362 -0.786 -0.557", "Ga -1.557 -0.899 2.514", "Ga 0.000 1.798 2.514", "Ga 1.557 -0.899 2.514", "Ga -1.543 -0.891 -2.538", "Ga 0.000 1.782 -2.538", "Ga 1.543 -0.891 -2.538", "Ga 1.569 2.684 0.003", "Ga 3.109 0.017 0.003", "Ga -1.539 -2.701 0.003", "Ga 1.539 -2.701 0.003", "Ga -3.109 0.017 0.003", "Ga -1.569 2.684 0.003", "N 0.000 0.000 -3.274"], "at_the_reference": ["B 0.000 0.000 0.000", "N 0.000 0.000 1.662", "N 1.363 0.787 -0.555", "N 0.000 -1.574 -0.555", "N -1.363 0.787 -0.555", "Ga -1.558 -0.899 2.517", "Ga 1.557 -0.899 2.517", "Ga 0.000 1.798 2.517", "Ga 1.543 0.891 -2.536", "Ga 0.000 -1.782 -2.536", "Ga -1.544 0.891 -2.536", "Ga 1.545 2.696 0.001", "Ga 3.107 -0.010 0.001", "Ga -1.563 -2.686 0.001", "Ga 1.563 -2.686 0.001", "Ga -3.108 -0.010 0.001", "Ga -1.545 2.696 0.001"]}, "run_times": ["r²SCAN relaxation of the perfect crystal, in the DFT code (2 atoms): 8 s on 8 vCPUs (AMD EPYC).", "r²SCAN relaxation of a fault, with single points of it and of the perfect crystal, in the DFT code (16 atoms): 32 s on 16 vCPUs (AMD EPYC).", "a search of a guest's sites and forms on the learned potential PET-MAD (192 atoms): 73 s on 16 vCPUs (AMD EPYC).", "r²SCAN runs of the wide cell without a guest, in the DFT code, 2 runs (192 atoms): 18 to 72 s each on 16 vCPUs (AMD EPYC, Intel Xeon).", "r²SCAN relaxation and single point of a guest at one site, in the DFT code, 6 runs (192 atoms): 396 to 1,013 s each on 16 vCPUs (Intel Xeon).", "HSE06 single points on r²SCAN's structures, in the DFT code (192 atoms): 67 s on one H100.", "PBEsol search for the perfect crystal's volume, in the DFT code (2 atoms): 4 s on 8 vCPUs (AMD EPYC).", "PBEsol single points on r²SCAN's structures, in the DFT code, 4 runs (192 atoms): 115 to 426 s each on 16 vCPUs (Intel Xeon)."]}